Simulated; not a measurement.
{"material": "I4mm BaSrTi₂O₆(110) [perovskite (100)] on Fm-3m Ba₂MgWO₆(100)", "family": "junctions of semiconductors and insulators", "design": {"substrate": "Ba2MgWO6", "film": "BaSrTi2O6", "fit": 1}, "method": "One abrupt interface between two stoichiometric slabs in vacuum, at 0 K, with the film strained to the substrate. Indices are on the axes of each space group's standard setting. Each crystal was relaxed beforehand in r²SCAN+rVV10 in VASP. The learned potential PET-MAD ranked its faces and endings, and with D3 chose the arrangement, and but for magnetic metals and some other magnets set the film's thinning and inner displacements and each slab's far face, which DFT holds as they are. r²SCAN+rVV10 in our DFT code (PAW, 480 eV, dipole correction) relaxed up to 6 Å on each side of the interface, and the same atoms of each slab alone, for up to three pairs of endings. The values are those of the pair with the highest work of separation less the cost of its two cuts, which is the potential's less what the bare slabs gain in DFT. Band edges are those of the unstrained bulk crystals in HSE06, plus any spin–orbit shift from r²SCAN in VASP, lined up by the atoms' potentials in each slab's middle, and followed to the interface along any field there.", "check_against_measurements": {"summary": "The valence offsets were compared with published measurements on 103 pairs, whatever face was measured, and the conduction offsets on 40, many of them derived from measured gaps. They were 0.91 and 0.93 eV off (root mean square). Half of the valence offsets were within 0.38 eV, but 19 missed by over 1 eV, and the worst by 3.9 eV. Sorted afterwards, those with a face that is said to be made neutral by a partly filled plane, or with a warning of a field, did no better than predicting no change, and those with a gap of over 6 eV were about 1.2 eV off. The work and the dipole are unchecked. About a fifth of the library was added after this comparison: most of its magnets, ordered alloys and semimetals, every crystal of over 24 atoms, and those with Pr, Nd or a noble gas.", "properties": {"valence offset": {"bar": "missed, with a mean error in a change of 0.92 eV, against a bar of 0.35 and 1.76 for predicting no change", "least_change_taken_as_resolved": "0.95 eV"}, "conduction offset": {"bar": "missed, with a mean error in a change of 0.70 eV, against a bar of 0.35 and 1.42 for predicting no change", "least_change_taken_as_resolved": "0.95 eV"}}}, "known_limit": "Our DFT code often warns that a k-mesh, which is shifted off Γ, lacks the crystal's symmetry. For 107 bulk crystals with that warning, the HSE06 gaps were within 0.1 eV of VASP's. Its effect on the slabs is untested.", "warnings": ["BaSrTi₂O₆ is a small ordered cell, which stands for a crystal whose mixed atoms are usually disordered. Its gap and band edges may differ from a random one's by a few tenths of an eV.", "Nothing tests how far the two crystals would react in time, or whether this interface could be grown. Other faces, endings or oxygen contents can give very different values."], "substrate": {"formula": "Ba2MgWO6", "space_group": "Fm-3m", "lattice_lengths_A": [8.076, 8.076, 8.076], "face": "(100)", "cells_in_the_ending": 1, "outer_planes_before_relaxing": "Ba₂O₂, MgWO₄ at 2.1 Å", "on_the_relaxed_bare_face": "each element's outermost atom lies at a depth of 0.0 Å for O, 0.2 Å for Ba, 2.0 Å for Mg and 2.1 Å for W", "hse06_gap_eV": 4.29, "r2scan_rvv10_gap_without_spin_orbit_coupling_eV": 3.31, "spin_orbit_coupling_included": true, "bare_ionisation_energy_eV": 5.09, "bare_electron_affinity_eV": 0.8}, "film": {"formula": "BaSrTi2O6", "space_group": "I4mm", "lattice_lengths_A": [5.577, 5.577, 7.928], "face": "(110)", "cells_in_the_ending": 1, "outer_planes_before_relaxing": "Ti₂O₄, BaSrO₂ at 2.0 Å", "on_the_relaxed_bare_face": "each element's outermost atom lies at a depth of 0.0 Å for O, 0.1 Å for Ti, 1.8 Å for Sr and 1.9 Å for Ba", "note": "The lattice lengths are the unstrained crystal's, and the bare levels the strained film's.", "hse06_gap_eV": 3.31, "r2scan_rvv10_gap_without_spin_orbit_coupling_eV": 2.23, "spin_orbit_coupling_included": true, "bare_ionisation_energy_eV": 7.24, "bare_electron_affinity_eV": 3.93}, "fit": "1 cell of BaSrTi₂O₆(110) on 1 of Ba₂MgWO₆(100), with [1-1-1] along [011], in 32.6 Å² and 100 atoms; the film is strained by +2.4% and +1.9% in the plane and −1.1% along its normal", "values": {"valence_offset_eV": 0.48, "conduction_offset_eV": -0.5, "work_of_separation_J_per_m2": 2.91, "shortest_distance_across_A": 1.86, "interface_dipole_eV": 2.63, "alignment": "straddling (type I), with the lower conduction edge in BaSrTi₂O₆ and the higher valence edge in BaSrTi₂O₆"}, "standard_errors": {}, "definitions": {"valence_offset_eV": "The film's valence edge less the substrate's.", "conduction_offset_eV": "The film's conduction edge less the substrate's.", "work_of_separation_J_per_m2": "The energy to part the interface into two relaxed slabs, with the film still strained.", "shortest_distance_across_A": "The shortest distance between an atom of the substrate and one of the film.", "interface_dipole_eV": "How far joining raises the film's levels against the substrate's, from where a common vacuum level puts them."}, "search": ["the learned potential PET-MAD, with D3's dispersion, relaxed 64 placings of 6 pairs of endings, and has a work of separation of 2.98 J/m² for this one", "Ba₂MgWO₆ ends, before relaxing and in one cell of its face, in Ba₂O₂, MgWO₄ at 2.1 Å", "BaSrTi₂O₆ ends, before relaxing and in one cell of its face, in Ti₂O₄, BaSrO₂ at 2.0 Å", "BaSrTi₂O₆'s indices are on its ordered cell's axes, and its (110) is the (100) face of its parent perovskite"], "other_endings": ["in the same DFT with Ba₂MgWO₆ ending in MgWO₄, Ba₂O₂ at 2.0 Å and BaSrTi₂O₆ ending in BaSrO₂, Ti₂O₄ at 2.0 Å, which ranks 0.29 J/m² behind: valence offset +0.47 eV, conduction offset −0.51 eV, dipole −2.57 eV and work of separation 2.61 J/m², with a bare ionisation energy of 7.36 eV for Ba₂MgWO₆, a bare ionisation energy of 4.31 eV for BaSrTi₂O₆ and O–W nearest across (its joined cell's furthest atom, of O, moved 0.08 Å; less sure, for a field in a slab)", "in the same DFT with Ba₂MgWO₆ ending in MgWO₄, Ba₂O₂ at 2.0 Å, which ranks 0.57 J/m² behind: valence offset +0.05 eV, conduction offset −0.93 eV, dipole −0.08 eV and work of separation 2.33 J/m², with a bare ionisation energy of 7.36 eV for Ba₂MgWO₆ and O–W nearest across (its joined cell's furthest atom, of Ti, moved 0.22 Å)"], "bonding": "shortest distance across 1.86 Å (Ti–O, the film's atom first); contacts within 1.17 times their covalent radii and 0.7 Å of both atoms' shortest: Ti–O 6.1 per nm² at 1.86–2.13 Å, O–Ba 24.5 per nm² at 2.79–2.87 Å", "structure": {"cell_A": [[5.71, 0.0, 0.0], [0.0, 5.71, 0.0], [0.0, 0.0, 51.2]], "symbols": "Mg W O O O O O Ba Ba O Mg W O O O O O Ba Ba O Mg W O O O O O Ba Ba O Mg W O O O O O Ba Ba O Mg W O O O O O Ba Ba O Ba Sr O O O Ti Ti O O O Ba Sr O O O Ti Ti O O O Ba Sr O O O Ti Ti O O O Ba Sr O O O Ti Ti O O O Ba Sr O O O Ti Ti O O O", "substrate_atoms": 50, "positions_from_the_learned_potential_A": [[2.86, 2.86, 6.79], [0.0, 5.71, 6.95], [1.33, 4.38, 6.78], [4.38, 1.33, 6.78], [1.33, 1.33, 6.77], [4.38, 4.38, 6.78], [0.0, 5.71, 8.78], [0.0, 2.85, 8.73], [2.86, 0.0, 8.73], [2.85, 2.85, 8.87], [5.71, 5.71, 10.86], [2.85, 2.86, 10.81], [4.22, 1.49, 10.82], [1.49, 4.22, 10.82], [4.22, 4.22, 10.81], [1.49, 1.49, 10.82], [2.86, 2.86, 12.75], [2.86, -0.0, 12.83], [-0.0, 2.86, 12.83], [0.0, -0.0, 12.92], [2.86, 2.86, 14.85], [0.0, -0.0, 14.85], [1.36, 4.35, 14.85], [4.35, 1.36, 14.85], [1.36, 1.36, 14.85], [4.35, 4.35, 14.85], [0.0, -0.0, 16.78], [-0.0, 2.86, 16.87], [2.86, -0.0, 16.87], [2.86, 2.86, 16.96], [0.0, 0.0, 18.89], [2.86, 2.86, 18.89], [4.22, 1.49, 18.89], [1.49, 4.22, 18.89], [4.22, 4.22, 18.89], [1.49, 1.49, 18.89], [2.86, 2.85, 20.82], [2.85, 0.0, 20.91], [0.0, 2.86, 20.91], [5.71, 5.71, 21.0], [2.85, 2.86, 22.95], [5.71, 0.0, 22.91], [1.36, 4.35, 22.93], [4.35, 1.36, 22.93], [1.36, 1.36, 22.93], [4.35, 4.35, 22.93], [0.02, 0.0, 24.89], [5.67, 2.86, 24.95], [2.83, 0.0, 24.94], [2.88, 2.85, 25.04], [2.78, 0.0, 44.42], [5.58, 2.84, 44.14], [0.01, 0.02, 44.43], [3.01, 2.84, 44.42], [4.3, 1.39, 42.48], [5.59, 5.7, 42.56], [2.74, 2.85, 42.56], [4.31, 4.31, 42.5], [1.46, 1.45, 42.55], [1.45, 4.25, 42.57], [5.65, 2.85, 40.52], [2.74, 5.71, 40.54], [2.89, 2.87, 40.56], [0.12, 5.7, 40.55], [1.49, 4.25, 38.62], [2.72, 2.85, 38.62], [5.57, 5.71, 38.62], [1.5, 1.45, 38.64], [4.36, 4.3, 38.61], [4.34, 1.39, 38.63], [2.8, 5.71, 36.67], [5.61, 2.84, 36.67], [0.05, 0.02, 36.67], [2.94, 2.85, 36.67], [4.34, 1.39, 34.72], [5.57, 5.71, 34.72], [2.72, 2.86, 34.72], [4.36, 4.3, 34.73], [1.5, 1.45, 34.71], [1.49, 4.25, 34.73], [5.65, 2.85, 32.77], [2.75, 5.7, 32.77], [2.9, 2.88, 32.77], [0.09, 5.7, 32.77], [1.48, 4.25, 30.82], [2.71, 2.85, 30.8], [5.57, 5.71, 30.85], [1.48, 1.45, 30.83], [4.34, 4.32, 30.83], [4.34, 1.38, 30.84], [2.79, 0.0, 28.88], [5.59, 2.86, 28.87], [0.03, 0.0, 28.88], [2.96, 2.85, 28.9], [4.36, 1.4, 26.94], [5.59, 0.0, 27.0], [2.71, 2.86, 26.88], [4.36, 4.31, 26.95], [1.45, 1.45, 26.95], [1.45, 4.25, 26.96]], "relaxed_positions_A": [[2.86, 2.86, 6.79], [0.0, 5.71, 6.95], [1.33, 4.38, 6.78], [4.38, 1.33, 6.78], [1.33, 1.33, 6.77], [4.38, 4.38, 6.78], [0.0, 5.71, 8.78], [0.0, 2.85, 8.73], [2.86, 0.0, 8.73], [2.85, 2.85, 8.87], [5.71, 5.71, 10.86], [2.85, 2.86, 10.81], [4.22, 1.49, 10.82], [1.49, 4.22, 10.82], [4.22, 4.22, 10.81], [1.49, 1.49, 10.82], [2.86, 2.86, 12.75], [2.86, 0.0, 12.83], [0.0, 2.86, 12.83], [0.0, 0.0, 12.92], [2.86, 2.86, 14.85], [0.0, 0.0, 14.85], [1.36, 4.35, 14.85], [4.35, 1.36, 14.85], [1.36, 1.36, 14.85], [4.35, 4.35, 14.85], [0.0, 0.0, 16.78], [0.0, 2.86, 16.87], [2.86, 0.0, 16.87], [2.86, 2.86, 16.96], [0.0, 0.0, 18.89], [2.86, 2.86, 18.89], [4.22, 1.49, 18.89], [1.49, 4.22, 18.89], [4.22, 4.22, 18.89], [1.49, 1.49, 18.89], [2.86, 2.86, 20.82], [2.85, 0.0, 20.91], [-0.0, 2.86, 20.91], [5.71, 5.71, 21.0], [2.85, 2.86, 22.96], [5.71, 0.0, 22.92], [1.36, 4.35, 22.92], [4.35, 1.36, 22.93], [1.36, 1.36, 22.92], [4.35, 4.35, 22.93], [0.02, 0.0, 24.88], [5.67, 2.86, 24.96], [2.83, 0.0, 24.96], [2.88, 2.86, 25.04], [2.78, -0.0, 44.42], [5.58, 2.83, 44.14], [0.01, 0.02, 44.43], [3.01, 2.84, 44.43], [4.3, 1.39, 42.49], [5.58, 5.7, 42.56], [2.73, 2.85, 42.56], [4.31, 4.31, 42.51], [1.46, 1.45, 42.55], [1.45, 4.25, 42.58], [5.65, 2.85, 40.53], [2.74, 5.71, 40.54], [2.89, 2.87, 40.56], [0.12, 5.7, 40.55], [1.49, 4.24, 38.62], [2.72, 2.85, 38.63], [5.57, 5.71, 38.62], [1.5, 1.45, 38.64], [4.36, 4.3, 38.62], [4.34, 1.39, 38.63], [2.8, 5.71, 36.68], [5.6, 2.84, 36.68], [0.05, 0.02, 36.68], [2.94, 2.85, 36.68], [4.34, 1.39, 34.72], [5.57, 5.71, 34.72], [2.72, 2.85, 34.72], [4.36, 4.3, 34.74], [1.5, 1.45, 34.71], [1.48, 4.24, 34.73], [5.65, 2.85, 32.77], [2.75, 5.7, 32.78], [2.9, 2.87, 32.78], [0.08, 5.7, 32.78], [1.47, 4.25, 30.82], [2.71, 2.85, 30.81], [5.57, 5.71, 30.86], [1.48, 1.45, 30.84], [4.34, 4.32, 30.83], [4.34, 1.39, 30.84], [2.8, 0.0, 28.89], [5.59, 2.86, 28.88], [0.03, 0.0, 28.88], [2.96, 2.85, 28.9], [4.36, 1.4, 26.95], [5.6, 0.0, 27.01], [2.71, 2.86, 26.89], [4.36, 4.31, 26.95], [1.45, 1.45, 26.95], [1.45, 4.25, 26.95]], "largest_force_eV_per_A": 0.046}, "notes_on_the_results": {"warnings": ["In the slab of BaSrTi₂O₆, the elements' potentials have shifted from the bulk's by amounts that differ by 0.39 eV, and their mean places its edges."]}, "run_times": ["structure search with the learned potential PET-MAD and D3 (100 atoms): 242 s on 16 vCPUs (Intel Xeon).", "r²SCAN+rVV10 potentials and edges of a bulk crystal in our DFT code, 2 runs (10 atoms): 10 to 14 s each on 16 vCPUs (AMD EPYC).", "HSE06 band edges of a bulk crystal in our DFT code, 2 runs (10 atoms): 11 to 14 s each on 16 vCPUs (AMD EPYC).", "r²SCAN+rVV10 relaxation of a slab in our DFT code, 7 runs (50 to 100 atoms): 35 to 227 s each on 16 vCPUs (AMD EPYC).", "r²SCAN+rVV10 single point of a slab in our DFT code, 7 runs (50 to 100 atoms): 18 to 166 s each on 16 vCPUs (AMD EPYC, Intel Xeon)."]}